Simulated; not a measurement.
{"material": "Fm-3m Pd(100) on Pnma SrZrO₃(101)", "family": "metals on semiconductors and insulators", "design": {"substrate": "SrZrO3", "film": "Pd", "fit": 1}, "method": "One abrupt interface between two stoichiometric slabs in vacuum, at 0 K, with the film strained to the substrate. Indices are on the axes of each space group's standard setting. Each crystal was relaxed beforehand in r²SCAN+rVV10 in VASP. The learned potential PET-MAD ranked its faces and endings, and with D3 chose the arrangement, and but for magnetic metals and some other magnets set the film's thinning and inner displacements and each slab's far face, which DFT holds as they are. r²SCAN+rVV10 in our DFT code (PAW, 480 eV, dipole correction) relaxed up to 6 Å on each side of the interface, and the same atoms of each slab alone, for up to three pairs of endings. The values are those of the pair with the highest work of separation less the cost of its two cuts, which is the potential's less what the bare slabs gain in DFT. Band edges are those of the unstrained bulk crystals in HSE06, plus any spin–orbit shift from r²SCAN in VASP, lined up by the atoms' potentials in each slab's middle, and followed to the interface along any field there.", "check_against_measurements": {"summary": "The barriers were compared with published measurements on 249 pairs, whatever face was measured and with a pair's two barriers related by its measured gap, and were 0.45 eV off for electrons and 0.53 for holes (root mean square), with the largest misses on wide gaps. Their differences between two substrates under one metal beat predicting none, though for electrons only narrowly without the gaps of over 5 eV, but those between two metals on one substrate didn't: they were 0.44 eV off against 0.38, though 70% of those measured at 0.2 eV or more had the right sign. The works were compared with those of 62 pairs, mostly from liquid drops on ceramics or glass and then raised by 28% (the median by which the solid metals' calculated surface energies exceed their liquids' measured surface tensions), and were 0.76 J/m² too high on average, most of all on nitrides, SiC and diamond, and their differences were worse than predicting none (1.04 against 0.54 J/m²). The dipole is unchecked. Where two metals' barriers were calculated to differ by 0.65 eV or more, the measured difference was typically a third of that, so a ranking of metals is the calculation's, and may not hold in real contacts. The 25 electron barriers that were calculated at 0.6 eV or less, with 1.5 eV or more for holes, were 0.5 eV too low on average. About a fifth of the library was added after this comparison: most of its magnets, ordered alloys and semimetals, every crystal of over 24 atoms, and those with Pr, Nd or a noble gas. Eleven electron barriers with those metals, seven of them Cr's, were then 0.77 eV off, or 0.43 without Cr on BN, which was 2.2 eV too low. Three more were stopped unfinished.", "properties": {"electron barrier": {"bar": "missed, with an error in a change of substrate of 0.63 eV, against a bar of 0.40 and 1.31 for predicting no change", "least_change_taken_as_resolved": "0.65 eV"}, "hole barrier": {"bar": "missed, with an error in a change of substrate of 0.80 eV, against a bar of 0.40 and 1.71 for predicting no change", "least_change_taken_as_resolved": "0.8 eV"}}, "failed": {"a barrier's change between two metals on one substrate": "an error of 0.44 eV, against a bar of 0.40 and 0.38 for predicting no change", "work of separation": "an error in a change of 1.04 J/m², against a bar of 0.45 and 0.54 for predicting no change"}}, "known_limit": "Against measurements of liquid metals on crystals with a gap, this method's works of separation did worse than predicting no change. They are those of ideal, clean faces, and can be many times the measured ones, above all on diamond, SiC and nitrides.", "warnings": ["Nothing tests how far the two crystals would react in time, or whether this interface could be grown. Other faces, endings or oxygen contents can give very different values."], "substrate": {"formula": "SrZrO3", "space_group": "Pnma", "lattice_lengths_A": [5.826, 8.203, 5.782], "face": "(101)", "cells_in_the_ending": 1, "outer_planes_before_relaxing": "O₄, Zr₄O at 0.4 Å, O₃ at 0.7 Å, Sr₃O₄ at 2.4 Å", "on_the_relaxed_bare_face": "each element's outermost atom lies at a depth of 0.0 Å for O, 0.4 Å for Zr and 2.1 Å for Sr", "hse06_gap_eV": 5.3, "r2scan_rvv10_gap_without_spin_orbit_coupling_eV": 4.28, "spin_orbit_coupling_included": true, "bare_ionisation_energy_eV": 6.7, "bare_electron_affinity_eV": 1.4}, "film": {"formula": "Pd", "space_group": "Fm-3m", "lattice_lengths_A": [3.897, 3.897, 3.897], "face": "(100)", "cells_in_the_ending": 1, "outer_planes_before_relaxing": "Pd, Pd at 1.9 Å", "note": "The lattice lengths are the unstrained crystal's, and the bare levels the strained film's.", "bare_work_function_eV": 5.18}, "fit": "9 cells of Pd(100) on 1 of SrZrO₃(101), with [01-1] along [010], in 67.3 Å² and 154 atoms; the film is strained by −0.7% and −0.8% in the plane and +1.3% along its normal", "values": {"electron_barrier_eV": 2.6, "hole_barrier_eV": 2.71, "work_of_separation_J_per_m2": 1.55, "shortest_distance_across_A": 2.11, "interface_dipole_eV": 1.19}, "standard_errors": {}, "definitions": {"electron_barrier_eV": "The substrate's conduction edge less the Fermi level.", "hole_barrier_eV": "The Fermi level less the substrate's valence edge.", "work_of_separation_J_per_m2": "The energy to part the interface into two relaxed slabs, with the film still strained.", "shortest_distance_across_A": "The shortest distance between an atom of the substrate and one of the film.", "interface_dipole_eV": "How far joining raises the film's levels against the substrate's, from where a common vacuum level puts them."}, "search": ["the learned potential PET-MAD, with D3's dispersion, relaxed 32 placings of 2 pairs of endings, and has a work of separation of 1.62 J/m² for this one", "SrZrO₃ ends, before relaxing and in one cell of its face, in O₄, Zr₄O at 0.4 Å, O₃ at 0.7 Å, Sr₃O₄ at 2.4 Å"], "other_endings": ["in the same DFT with SrZrO₃ ending in Sr₃O₄, Sr at 0.3 Å, O₄ at 1.9 Å, Zr₄O at 2.2 Å, which ranks 0.21 J/m² behind: electron barrier 2.32 eV, hole barrier 2.98 eV, dipole +2.92 eV and work of separation 1.34 J/m², with a bare ionisation energy of 5.25 eV for SrZrO₃ and Pd–O nearest across (its joined cell's furthest atom, of Pd, moved 0.38 Å)"], "bonding": "shortest distance across 2.11 Å (Pd–O, the film's atom first); contacts within 1.17 times their covalent radii and 0.7 Å of both atoms' shortest: Pd–O 5.9 per nm² at 2.11–2.20 Å, Pd–Zr 7.4 per nm² at 2.70–2.92 Å", "structure": {"cell_A": [[8.203, 0.0, 0.0], [0.0, 8.208, 0.0], [0.0, 0.0, 44.8]], "symbols": "Sr Sr O O O O Sr Sr O O O O Zr Zr Zr Zr O O O O Sr Sr O O O O Sr Sr O O O O Zr Zr Zr Zr O O O O Sr Sr O O O O Sr Sr O O O O Zr Zr Zr Zr O O O O Sr Sr O O O O Sr Sr O O O O Zr Zr Zr Zr O O O O Sr Sr O O O O Sr Sr O O O O Zr Zr Zr Zr O O O O Pd Pd Pd Pd Pd Pd Pd Pd Pd Pd Pd Pd Pd Pd Pd Pd Pd Pd Pd Pd Pd Pd Pd Pd Pd Pd Pd Pd Pd Pd Pd Pd Pd Pd Pd Pd Pd Pd Pd Pd Pd Pd Pd Pd Pd Pd Pd Pd Pd Pd Pd Pd Pd Pd", "substrate_atoms": 100, "positions_from_the_learned_potential_A": [[2.05, 6.1, 7.19], [2.05, 1.56, 7.16], [4.45, 4.13, 7.12], [7.85, 4.14, 7.12], [3.73, 7.87, 7.09], [0.37, 7.87, 7.09], [6.16, 2.25, 7.29], [6.15, 6.01, 7.34], [6.15, 0.19, 8.71], [3.7, 1.92, 8.91], [0.39, 1.92, 8.91], [2.05, 4.44, 8.96], [8.18, 8.08, 9.1], [0.02, 3.98, 9.12], [4.09, 3.98, 9.12], [4.13, 8.08, 9.1], [6.15, 3.54, 9.39], [4.5, 6.03, 9.38], [7.8, 6.03, 9.37], [2.05, 7.77, 9.45], [2.05, 1.84, 11.06], [2.05, 5.9, 11.14], [4.42, 0.17, 11.2], [7.89, 0.17, 11.2], [3.78, 3.71, 11.22], [0.32, 3.71, 11.22], [6.15, 6.19, 11.32], [6.15, 2.03, 11.37], [6.15, 4.23, 12.88], [3.79, 6.06, 12.94], [0.31, 6.06, 12.94], [2.05, 0.28, 13.03], [0.0, 4.01, 13.25], [0.0, 8.11, 13.25], [4.1, 8.11, 13.25], [4.1, 4.01, 13.25], [6.15, 7.74, 13.48], [4.41, 1.96, 13.56], [7.89, 1.96, 13.56], [2.05, 3.79, 13.63], [2.05, 5.98, 15.15], [2.05, 1.82, 15.2], [4.41, 4.34, 15.3], [7.89, 4.34, 15.3], [3.79, 7.82, 15.31], [0.31, 7.82, 15.31], [6.15, 2.13, 15.4], [6.15, 6.18, 15.46], [6.15, 0.16, 16.98], [3.79, 1.99, 17.05], [0.31, 1.99, 17.05], [2.05, 4.41, 17.13], [0.0, 8.15, 17.36], [0.0, 4.04, 17.36], [4.1, 4.04, 17.36], [4.1, 8.15, 17.36], [6.15, 3.67, 17.58], [4.41, 6.1, 17.66], [7.89, 6.1, 17.66], [2.05, 7.93, 17.73], [2.05, 1.9, 19.26], [2.05, 5.96, 19.31], [4.41, 0.26, 19.41], [7.89, 0.26, 19.41], [3.79, 3.75, 19.41], [0.31, 3.75, 19.41], [6.15, 6.26, 19.51], [6.15, 2.11, 19.56], [6.15, 4.29, 21.09], [3.78, 6.13, 21.13], [0.3, 6.13, 21.11], [2.04, 0.34, 21.21], [0.0, 4.08, 21.47], [8.2, 8.18, 21.47], [4.09, 8.18, 21.47], [4.1, 4.07, 21.47], [6.14, 7.79, 21.67], [4.42, 2.02, 21.72], [7.89, 2.02, 21.73], [2.05, 3.87, 21.82], [2.06, 6.03, 23.39], [2.04, 1.92, 23.46], [4.45, 4.4, 23.5], [7.91, 4.44, 23.5], [3.73, 7.89, 23.5], [0.31, 7.85, 23.51], [6.14, 2.2, 23.62], [6.16, 6.22, 23.71], [6.12, 0.14, 25.06], [3.99, 2.06, 25.01], [0.08, 2.06, 25.0], [2.06, 4.21, 25.08], [8.16, 0.07, 25.5], [0.05, 4.07, 25.51], [4.06, 4.06, 25.52], [4.1, 0.06, 25.5], [6.17, 3.8, 25.73], [4.25, 6.16, 25.69], [7.93, 6.16, 25.78], [2.02, 0.04, 25.8], [0.14, 4.71, 37.71], [6.97, 6.08, 35.76], [0.14, 4.71, 33.81], [6.99, 6.09, 31.84], [0.09, 4.71, 29.84], [7.06, 6.16, 27.77], [2.87, 4.71, 37.71], [1.5, 6.08, 35.76], [2.87, 4.71, 33.81], [1.5, 6.07, 31.84], [2.83, 4.72, 29.91], [1.6, 6.02, 27.91], [5.61, 4.71, 37.71], [4.24, 6.08, 35.76], [5.61, 4.71, 33.81], [4.26, 6.08, 31.86], [5.6, 4.76, 29.86], [4.32, 6.1, 27.8], [0.14, 1.98, 37.71], [6.97, 3.34, 35.76], [0.14, 1.98, 33.81], [6.96, 3.37, 31.85], [0.12, 1.99, 29.84], [6.77, 3.35, 27.77], [2.87, 1.98, 37.71], [1.5, 3.34, 35.76], [2.87, 1.98, 33.81], [1.47, 3.34, 31.85], [2.81, 1.94, 29.96], [1.42, 3.31, 27.91], [5.61, 1.98, 37.71], [4.24, 3.34, 35.76], [5.61, 1.98, 33.81], [4.22, 3.36, 31.86], [5.63, 2.02, 29.96], [4.12, 3.32, 28.09], [0.14, 7.45, 37.71], [6.97, 0.61, 35.76], [0.14, 7.45, 33.81], [7.0, 0.61, 31.84], [0.2, 7.46, 29.85], [6.98, 0.66, 27.95], [2.87, 7.45, 37.71], [1.5, 0.61, 35.76], [2.87, 7.45, 33.81], [1.5, 0.59, 31.86], [2.92, 7.41, 29.9], [1.61, 0.6, 27.82], [5.61, 7.45, 37.71], [4.24, 0.61, 35.76], [5.61, 7.45, 33.81], [4.26, 0.6, 31.86], [5.68, 7.42, 29.88], [4.29, 0.64, 28.11]], "relaxed_positions_A": [[2.05, 6.1, 7.19], [2.05, 1.56, 7.16], [4.45, 4.13, 7.12], [7.85, 4.14, 7.12], [3.73, 7.87, 7.09], [0.37, 7.87, 7.09], [6.16, 2.25, 7.29], [6.15, 6.01, 7.34], [6.15, 0.19, 8.71], [3.7, 1.92, 8.91], [0.39, 1.92, 8.91], [2.05, 4.44, 8.96], [8.18, 8.08, 9.1], [0.02, 3.98, 9.12], [4.09, 3.98, 9.12], [4.13, 8.08, 9.1], [6.15, 3.54, 9.39], [4.5, 6.03, 9.38], [7.8, 6.03, 9.37], [2.05, 7.77, 9.45], [2.05, 1.84, 11.06], [2.05, 5.9, 11.14], [4.42, 0.17, 11.2], [7.89, 0.17, 11.2], [3.78, 3.71, 11.22], [0.32, 3.71, 11.22], [6.15, 6.19, 11.32], [6.15, 2.03, 11.37], [6.15, 4.23, 12.88], [3.79, 6.06, 12.94], [0.31, 6.06, 12.94], [2.05, 0.28, 13.03], [0.0, 4.01, 13.25], [0.0, 8.11, 13.25], [4.1, 8.11, 13.25], [4.1, 4.01, 13.25], [6.15, 7.74, 13.48], [4.41, 1.96, 13.56], [7.89, 1.96, 13.56], [2.05, 3.79, 13.63], [2.05, 5.98, 15.15], [2.05, 1.82, 15.2], [4.41, 4.34, 15.3], [7.89, 4.34, 15.3], [3.79, 7.82, 15.31], [0.31, 7.82, 15.31], [6.15, 2.13, 15.4], [6.15, 6.18, 15.46], [6.15, 0.16, 16.98], [3.79, 1.99, 17.05], [0.31, 1.99, 17.05], [2.05, 4.41, 17.13], [0.0, 8.15, 17.36], [0.0, 4.04, 17.36], [4.1, 4.04, 17.36], [4.1, 8.15, 17.36], [6.15, 3.67, 17.58], [4.41, 6.1, 17.66], [7.89, 6.1, 17.66], [2.05, 7.93, 17.73], [2.05, 1.9, 19.26], [2.05, 5.96, 19.31], [4.41, 0.26, 19.41], [7.89, 0.26, 19.41], [3.79, 3.75, 19.41], [0.31, 3.75, 19.41], [6.15, 6.26, 19.51], [6.15, 2.11, 19.56], [6.15, 4.29, 21.09], [3.79, 6.12, 21.15], [0.3, 6.13, 21.13], [2.04, 0.33, 21.22], [0.0, 4.08, 21.45], [8.2, 8.18, 21.45], [4.09, 8.18, 21.45], [4.1, 4.07, 21.45], [6.15, 7.81, 21.69], [4.41, 2.02, 21.73], [7.9, 2.02, 21.75], [2.05, 3.87, 21.83], [2.06, 6.02, 23.37], [2.04, 1.91, 23.45], [4.47, 4.4, 23.51], [7.88, 4.45, 23.51], [3.72, 7.88, 23.51], [0.32, 7.83, 23.52], [6.15, 2.2, 23.61], [6.15, 6.23, 23.68], [6.12, 0.13, 25.05], [3.99, 2.05, 25.01], [0.09, 2.05, 25.01], [2.06, 4.2, 25.06], [8.15, 0.05, 25.48], [0.06, 4.07, 25.48], [4.07, 4.04, 25.49], [4.1, 0.06, 25.48], [6.18, 3.79, 25.77], [4.25, 6.15, 25.7], [7.94, 6.15, 25.82], [2.01, 0.04, 25.83], [0.14, 4.72, 37.75], [6.97, 6.09, 35.81], [0.14, 4.72, 33.85], [6.98, 6.09, 31.88], [0.09, 4.71, 29.87], [6.99, 6.13, 27.8], [2.87, 4.72, 37.75], [1.5, 6.09, 35.81], [2.87, 4.72, 33.85], [1.5, 6.09, 31.88], [2.85, 4.74, 29.93], [1.53, 6.06, 27.92], [5.61, 4.72, 37.75], [4.24, 6.09, 35.81], [5.61, 4.72, 33.85], [4.25, 6.08, 31.9], [5.61, 4.76, 29.87], [4.25, 6.1, 27.81], [0.14, 1.98, 37.75], [6.97, 3.35, 35.81], [0.14, 1.98, 33.85], [6.97, 3.37, 31.9], [0.13, 1.99, 29.86], [6.84, 3.32, 27.79], [2.87, 1.98, 37.75], [1.5, 3.35, 35.81], [2.87, 1.98, 33.85], [1.48, 3.36, 31.88], [2.82, 1.96, 29.98], [1.46, 3.35, 27.94], [5.61, 1.98, 37.75], [4.24, 3.35, 35.81], [5.61, 1.98, 33.85], [4.23, 3.37, 31.89], [5.64, 2.02, 29.99], [4.16, 3.32, 28.09], [0.14, 7.46, 37.75], [6.97, 0.61, 35.81], [0.14, 7.46, 33.85], [7.0, 0.61, 31.88], [0.17, 7.46, 29.88], [6.99, 0.63, 27.99], [2.87, 7.46, 37.75], [1.5, 0.61, 35.81], [2.87, 7.46, 33.85], [1.5, 0.61, 31.91], [2.89, 7.43, 29.91], [1.59, 0.63, 27.83], [5.61, 7.46, 37.75], [4.24, 0.61, 35.81], [5.61, 7.46, 33.85], [4.25, 0.6, 31.89], [5.64, 7.42, 29.92], [4.29, 0.65, 28.11]], "largest_force_eV_per_A": 0.017}, "run_times": ["structure search with the learned potential PET-MAD and D3 (154 atoms): 379 s on 16 vCPUs (AMD EPYC).", "r²SCAN+rVV10 potentials and edges of a bulk crystal in our DFT code (20 atoms): 7 s on 16 vCPUs (AMD EPYC).", "HSE06 band edges of a bulk crystal in our DFT code (20 atoms): 8 s on 60 vCPUs (AMD EPYC).", "r²SCAN+rVV10 relaxation of a slab in our DFT code, 5 runs (54 to 154 atoms): 26 to 567 s each on 16 vCPUs (AMD EPYC, Intel Xeon).", "r²SCAN+rVV10 single point of a slab in our DFT code, 5 runs (54 to 154 atoms): 73 to 933 s each on 16 vCPUs (AMD EPYC, Intel Xeon)."]}